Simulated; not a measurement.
{"series": "Pairs of C on a site of N with a defect on a site of Si in β-Si3N4, at the charge 0", "what_changes": "the partner", "about": "These values are gathered from the members' own records, and the series may have further members that aren't given here. A pair of members is compared in the methods that have both. The methods disagree on it if two put it in opposite orders, each by more than any stated margin, and it's otherwise too close to tell if one is within that margin. Signs are counted likewise. A percentage is null where the mean size is within the margin. Agreement between methods doesn't show that they're right.", "quantities": [{"quantity": "the relaxation volume, in Å³", "methods_and_checks": ["Plane-wave PAW DFT, from supercells' stresses, with each method on its own lattice. Against measurements, and as a share of their mean size, HSE06 missed the volumes of 12 dopants in Si, Ge, GaAs and diamond by 20% on average, the pressure shifts of 16 levels in Si, Ge, GaAs and InP by 19%, and the traceless dipoles of 6 defects in Si and diamond by 26%, with every clear sign right. Most of those levels' shifts are largely the band's own. No other host was checked, and so no oxide or nitride."], "members": [{"member": "Al on a site of Si", "HSE06": 5.3, "DD-r²SCAN": 5.3, "r²SCAN": 5.6}, {"member": "B on a site of Si", "HSE06": -5.8, "DD-r²SCAN": -5.5, "r²SCAN": -5.2}, {"member": "C on a site of Si", "HSE06": -7.5, "DD-r²SCAN": -7.2, "r²SCAN": -7.2}, {"member": "Ge on a site of Si", "HSE06": 7.9, "DD-r²SCAN": 7.8, "r²SCAN": 7.9}, {"member": "Mg on a site of Si", "HSE06": 9.5, "DD-r²SCAN": 9.4, "r²SCAN": 9.6}, {"member": "P on a site of Si", "HSE06": 0.0, "DD-r²SCAN": 0.0, "r²SCAN": 0.1}], "agreement": {"margin": 0.7, "all methods": {"on_each_member's_sign": {"agree": 5, "disagree": 0, "too_close_to_tell": 1}, "on_each_pair's_order": {"agree": 15, "disagree": 0}}, "DD-r²SCAN against HSE06": {"on_each_member's_sign": {"agree": 5, "disagree": 0, "too_close_to_tell": 1}, "on_each_pair's_order": {"agree": 15, "disagree": 0}, "mean_difference": 0.0667, "mean_absolute_difference_as_percent_of_the_mean_size": 2.2, "mean_absolute_difference_in_changes_between_members_as_percent_of_their_mean_size": 2.4}, "r²SCAN against HSE06": {"on_each_member's_sign": {"agree": 5, "disagree": 0, "too_close_to_tell": 1}, "on_each_pair's_order": {"agree": 15, "disagree": 0}, "mean_difference": 0.233, "mean_absolute_difference_as_percent_of_the_mean_size": 3.9, "mean_absolute_difference_in_changes_between_members_as_percent_of_their_mean_size": 2.9}}}]}